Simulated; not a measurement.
{"what": "One Ar atom of 25 eV hits hydroxylated monoclinic HfO₂(-111), with 2.3 terminal OH and 2.3 bridging OH per nm², after 4.6 exchanges per nm² of OH for Cl, along the normal, as an ion from a plasma would", "aimed_at": "point 1 of an evenly scattered sequence", "series": "Other records change one of the energy, the projectile, the angle, the aim and the surface.", "method": "Born–Oppenheimer dynamics on r²SCAN forces from plane-wave PAW DFT in VASP, at a cutoff of 400 eV, with the PAW files H_GW, O_GW_new, Hf_sv_GW, Cl_h and Ar_GW, the Γ point, Gaussian smearing of 0.08 eV and no dipole correction. Our script moved the atoms by velocity Verlet, with a varying time step. The slab was relaxed in r²SCAN, to forces of 0.04 eV/Å, and starts at rest, with no thermal or zero-point motion. The Ar arrives as a neutral atom with 25 eV far from the surface, and stands for an ion that has been neutralised on its way in. The atoms at the slab's back are on weak springs, with friction and a mass of at least 16 daltons, so that they take up the shock as a deep solid would. Atoms over 4.6 Å to the side of the first contact have a weaker friction, which takes up what would have spread sideways, unless the projectile has touched them or they're off their sites. Spin-polarised states are tried as atoms come loose. They're also tried every 70 steps while a bond is broken. If a trial's state is lower, and the atom or group that gains the moment is loose, that gets the difference back as motion, having been pulled back by too high a state. Otherwise the difference is lost. Whatever comes clear of the slab is taken out of the cell, and its energy is corrected for the rest of its way by calculating it and the slab apart. The run ends 60 fs after the last atom had 1 eV or was on its way out, or at a limit of time or steps. It goes on for up to 510 fs after the hardest collision while a halogen, or a projectile heavier than He, is driven in and most of the energy is potential, since it may then rebound. If a bond has changed, an atom other than H is over 2 Å from its place, or the slab has gained or lost an atom, it's then relaxed with its back held, which is a sudden quench. In the energy's account and the table of steps, what can't get away counts as it was when taken out.", "surface": "The slab was cut from the bulk crystal, with 3 trilayers, of which the lowest is held. Water was split on it, at places that were sought with the learned potential PET-MAD and ranked in r²SCAN+rVV10. Its back has the same ending, which is held too. A terminal OH can lean over to bridge two Hf at almost no change of energy, so an adsorbate can move it. On the like face of ZrO₂ every OH is bridging. The modified layer is the lowest of 10,554 structures that a search on learned potentials tried, of which r²SCAN+rVV10 in our DFT code relaxed and ranked the best. It needn't be the form that a plasma leaves. For this impact it was thickened by 3.2 Å of its crystal. The cell is Hf₄₈Cl₆O₉₆H₆, over 131 Å², and 14.1 Å thick. Here only 39 atoms count as its back, and the rest are free. Before the impact, as judged by distance, 6 of the cell's 6 Cl atoms are already bonded to the host.", "known_errors": "This is one trajectory, and no yield or mean. The first collision changes smoothly with the aim and the energy, but what leaves and what damage stays can change wholly with a shift of a few tenths of an Å, as a real surface's vibrations would bring. The surface is undamaged, where one under a plasma is soon disordered. The electrons stay in their ground state, so an ion's neutralisation energy and any heating of the electrons are left out. Along the part of its path that lies no more than 1 Å outside the slab, Lindhard and Scharff's formula puts the projectile's loss to them at 1.4 eV (6% of its energy), which is only a rough guide for so slow an atom, and ignores the slab's gap, which should lessen it. The usual cells' sizes and frictions were tested with the learned potential NEP89 and a ZBL repulsion, on 780 impacts of Ar at 25 to 75 eV on 13 surfaces, against cells of about 800 to 1,500 atoms, which for the amorphous ones were wider but no deeper. The projectile's fate was the same in 97%, and the energy that it kept differed by a mean 0.4% of the impact's. Where either cell lost an atom off its top, both lost as many in about 70%. The counts of broken bonds differed by 28% of their mean. This sort of impact hasn't been checked against measurements.", "doubts": ["Some of these results are doubtful; see the notes after them."], "depths": "Depths count down from the host's top, which is the highest atom of its own elements in the slab at rest, outside any loose molecule, and are negative above that. Bonds are judged by distance.", "first_atoms_near_the_line_of_flight_in_r²SCAN": [{"atom": "Cl", "depth_Å": -1.46, "off_the_line_by_Å": 0.71, "bonded_to": "3 Hf", "its_shortest_bond_Å": 2.58, "Bader_charge_e": -0.7}, {"atom": "Hf", "depth_Å": 0.77, "off_the_line_by_Å": 0.86, "bonded_to": "1 Cl and 6 O", "its_shortest_bond_Å": 2.04, "Bader_charge_e": 2.62}, {"atom": "O", "depth_Å": 0.87, "off_the_line_by_Å": 1.48, "bonded_to": "3 Hf", "its_shortest_bond_Å": 2.03, "Bader_charge_e": -1.29}, {"atom": "O", "depth_Å": 1.63, "off_the_line_by_Å": 1.45, "bonded_to": "4 Hf", "its_shortest_bond_Å": 2.11, "Bader_charge_e": -1.33}], "outcome_in_r²SCAN": "The Ar is reflected, and keeps 4.67 eV (18.7% of its energy). Knocked clear, but skimming along the surface, with its fate open: Cl. Once relaxed, the slab's remaining atoms are within 0.2 Å of their places, and no bond between them is broken or new.", "the_trajectory_in_r²SCAN": {"fs": 247, "steps": 109, "the_projectile's_greatest_depth_Å": -1.47, "its_closest_approaches_Å": {"Cl": 1.71, "Hf": 2.54, "O": 2.19}, "falls_to_a_lower_electronic_state": ["0.01 eV at 149 fs, of which 0.01 went back into motion"], "what_came_clear": [{"what": "Ar", "through": "the top", "clear_after_fs": 187, "kinetic_energy_far_away_eV": 4.67, "degrees_from_the_normal": 41, "turned_by_degrees": 139, "cost_of_the_rest_of_its_way_when_taken_out_eV": 0.0}, {"what": "Cl", "through": "the top", "clear_after_fs": 187, "from_depths_Å": [-1.5], "lacks_along_the_normal_to_get_away_eV": 0.34, "kinetic_energy_sideways_eV": 1.56, "cost_of_the_rest_of_its_way_when_taken_out_eV": 1.6}], "greatest_kinetic_energy_of_one_of_the_slab's_atoms_eV": {"O": {"in_the_trajectory": 1.18, "from_a_head-on_collision_of_two_free_atoms": 20.42}, "Hf": {"in_the_trajectory": 4.33, "from_a_head-on_collision_of_two_free_atoms": 14.94}, "Cl": {"in_the_trajectory": 12.1, "from_a_head-on_collision_of_two_free_atoms": 24.91}}, "where_the_energy_is_at_the_end_eV": {"the_motion_of_all_that_left": 7.49, "the_motion_of_all_that_stayed": 5.42, "potential_energy": 9.89, "taken_up_by_friction": 2.39, "lost_in_changes_of_electronic_state": 0.0, "lost_by_the_total's_error": -0.18}, "some_steps": {"columns": ["fs", "the projectile's depth, Å", "its kinetic energy, eV", "its nearest atom, Å", "the slab's kinetic energy, eV", "the potential energy, eV"], "rows": [[1.2, -5.08, 25.01, "Cl 3.69", 0.0, -0.01], [7.1, -4.43, 24.91, "Cl 3.06", 0.0, 0.09], [13.0, -3.79, 23.93, "Cl 2.44", 0.02, 1.06], [19.0, -3.17, 18.77, "Cl 1.91", 0.55, 5.68], [24.2, -2.74, 10.71, "Cl 1.71", 4.13, 10.21], [27.2, -2.55, 7.59, "Cl 1.76", 8.01, 9.42], [38.7, -2.13, 6.4, "Cl 2.60", 7.31, 11.27], [50.7, -1.79, 6.07, "O 2.45", 10.09, 8.79], [78.4, -1.47, 4.48, "O 2.51", 11.35, 9.13], [107.6, -1.9, 3.87, "O 2.37", 8.88, 12.11], [151.7, -3.36, 4.55, "Cl 3.18", 8.7, 11.19], [179.3, -4.35, 4.65, "Cl 3.47", 9.18, 10.15], [219.7, null, null, null, 6.0, 9.83]]}}, "the_hardest_collision": {"about": "The step with the greatest force on the projectile, before anything had left. Its potential energy counts from the slab at rest and the projectile far away, and is a single point in each method on r²SCAN's structures.", "fs": 24.2, "depth_Å": -2.74, "nearest_atom": "Cl", "distance_Å": 1.71, "r²SCAN_force_eV_per_Å": 27.0, "the_projectile's_kinetic_energy_eV": 10.71, "potential_energy_eV": {"r²SCAN": 10.21, "r²SCAN+rVV10": 10.08, "PBEsol": 9.43, "RPBE": 10.3}, "the_methods'_spread": "0.87 eV, which is 3% of the impact's energy"}, "afterwards": {"about": "The slab was relaxed in r²SCAN to forces of 0.06 eV/Å, which can leave a few tenths of an eV of strain. The lasting energy is that of this slab, and of each atom or group that was taken out, relaxed and at rest, over the untouched slab's and the free projectile's. The other methods' are single points on r²SCAN's structures.", "lasting_energy_eV (negative is downhill)": {"r²SCAN+rVV10": 5.36, "PBEsol": 5.27, "RPBE": 4.73}, "methods_on_its_sign": "they agree", "starting_places_with_no_like_atom_within_1_Å": "1 Cl", "net_moment_before_and_after_μB": [0.0, 1.0]}, "starting_structure": {"about": "36 atoms at and beneath the first contact, relaxed in r²SCAN. All places are in Cartesian Å, with x and y from the aim, and z from the host's top. The line of flight crosses x = y = 0 at z = 3.45.", "cell": [[11.87, 0.0, 0.0], [-4.945, 11.033, 0.0], [0.0, 0.0, 28.1]], "r²SCAN_gap_on_these_k-points_eV": 4.3, "atoms": ["Cl 0.67 0.23 1.46", "Cl -0.93 3.36 1.20", "Cl -1.59 -4.00 1.21", "Cl 4.67 -0.32 1.20", "O 1.93 2.53 0.00", "O -4.34 -1.14 0.00", "O 1.27 -4.82 0.00", "O 2.07 -1.36 -0.28", "O -3.54 2.32 -0.28", "Hf 2.89 0.66 -0.30", "Hf -3.37 -3.01 -0.30", "Hf -2.71 4.34 -0.30", "O -1.90 -1.43 -0.34", "O 4.36 2.25 -0.34", "Hf -3.11 0.37 -0.70", "Hf 2.50 -3.31 -0.70", "Hf 0.01 -0.86 -0.77", "O -1.14 0.95 -0.87", "Hf 0.15 2.52 -1.03", "Hf -0.52 -4.83 -1.03", "O 0.36 -2.86 -1.41", "O 1.02 4.50 -1.41", "O 1.25 0.73 -1.63", "O -1.60 3.57 -1.83", "O 4.01 -0.11 -1.83", "O -2.26 -3.79 -1.83", "O -3.15 0.00 -2.64", "O 2.46 -3.68 -2.64", "O -0.41 -0.89 -2.97", "O 0.38 2.63 -3.17", "Hf 0.73 -2.75 -3.51", "O 2.01 -1.17 -3.68", "Hf 0.88 0.65 -3.78", "O 2.83 1.24 -4.01", "Hf -2.17 -0.85 -4.22", "O -1.18 1.13 -4.53"]}, "notes_on_the_results": {"doubts": ["The Cl that was too slow to get away along the normal was taken out all the same, so the slab afterwards lacks it."]}, "run_times": ["r²SCAN relaxation in VASP (156 atoms): 3,961 s on 32 vCPUs (Intel Xeon).", "single points of a free atom or molecule in VASP, in several spin states (r²SCAN), 2 runs (1 to 2 atoms): 32 to 83 s each on 16 vCPUs (AMD EPYC, Intel Xeon).", "a leg of a r²SCAN trajectory in VASP, 5 runs (157 atoms): 7,312 to 13,401 s each on 32 vCPUs (AMD EPYC, Intel Xeon).", "single points in VASP (r²SCAN, r²SCAN+rVV10, PBEsol, RPBE), 3 runs (155 to 157 atoms): 427 to 1,095 s each on 32 vCPUs (AMD EPYC, Intel Xeon).", "single points of a free atom or molecule in VASP, in several spin states (r²SCAN, r²SCAN+rVV10, PBEsol, RPBE), 2 runs (1 atoms): 54 to 68 s each on 16 vCPUs (AMD EPYC).", "r²SCAN relaxation in VASP, after an impact (155 atoms): 3,127 s on 32 vCPUs (Intel Xeon).", "r²SCAN single point in VASP, with Bader's charges by critic2 (156 atoms): 489 s on 32 vCPUs (AMD EPYC)."]}